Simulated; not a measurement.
{"series": "Adsorption of AlMe2(OiPr) on wurtzite ZnO(10-10)", "what_changes": "how the surface is ended", "about": "These values are gathered from the members' own records, and the series may have further members that aren't given here. A pair of members is compared in the methods that have both. The methods disagree on it if two put it in opposite orders, each by more than any stated margin, and it's otherwise too close to tell if one is within that margin. Signs are counted likewise. A percentage is null where the mean size is within the margin. Agreement between methods doesn't show that they're right.", "quantities": [{"quantity": "adsorption energy, in eV", "methods_and_checks": ["Plane-wave PAW DFT, with one adsorbate in a periodic slab's cell. A learned potential proposed the poses, r²SCAN+rVV10 relaxed the best, and the other functionals took its lowest structure, which they relaxed again on metals and left as it was elsewhere, so another form may be lower in them. Each value is for the lowest structure found in which the adsorbate stays whole, counted from the clean slab and the free adsorbate, and is negative for binding. A member that reacted in every start, or in effect in its lowest structure, is missing. Reactions weren't searched for and no barrier was calculated, so a member with no remark on a lower product may be only metastable too. Members can also differ in their cell, as each one's coverage shows, and unlike surfaces in their slab's thickness and in how fully they're ended."], "members": [{"member": "bare wurtzite ZnO(10-10)", "note": "0.7 per nm²; Al bonded to the surface's O at 1.83 Å; counted from the monomer, though its vapour can be largely dimers; its class is unchecked against measurements", "r²SCAN+rVV10": -3.25, "rev-vdW-DF2": -2.8, "RPBE-D3": -3.01, "HSE06-D3": -3.31, "ωB97M-V": -3.29}, {"member": "fluorinated wurtzite ZnO(10-10), with 11.9 F per nm²", "note": "0.7 per nm²; Al bonded to the surface's F at 1.78 Å, with 1 Zn–F bond of the slab opened; counted from a metastable form of the clean slab; counted from the monomer, though its vapour can be largely dimers; the search also met a lower product of a reaction, at -3.17 eV in r²SCAN+rVV10; that product may have a partly filled band, so its energy may depend more than usual on the coverage; its class is unchecked against measurements; its own record has a doubt", "r²SCAN+rVV10": -2.67, "rev-vdW-DF2": -2.21, "RPBE-D3": -2.18, "HSE06-D3": -2.5, "ωB97M-V": -2.61}, {"member": "hydroxylated wurtzite ZnO(10-10), with 3.0 terminal OH, 3.0 bridging OH and 3.0 H₂O per nm²", "note": "0.7 per nm²; Al bonded to the surface's O at 1.84 Å, hydrogen-bonded; counted from the monomer, though its vapour can be largely dimers; its class is unchecked against measurements", "r²SCAN+rVV10": -2.23, "rev-vdW-DF2": -1.85, "RPBE-D3": -1.92, "HSE06-D3": -2.18, "ωB97M-V": -2.18}], "agreement": {"margin": 0.05, "all methods": {"on_each_member's_sign": {"agree": 3, "disagree": 0}, "on_each_pair's_order": {"agree": 3, "disagree": 0}}, "rev-vdW-DF2 against r²SCAN+rVV10": {"on_each_member's_sign": {"agree": 3, "disagree": 0}, "on_each_pair's_order": {"agree": 3, "disagree": 0}, "mean_difference": 0.43, "mean_absolute_difference_as_percent_of_the_mean_size": 15.8, "mean_absolute_difference_in_changes_between_members_as_percent_of_their_mean_size": 7.8}, "RPBE-D3 against r²SCAN+rVV10": {"on_each_member's_sign": {"agree": 3, "disagree": 0}, "on_each_pair's_order": {"agree": 3, "disagree": 0}, "mean_difference": 0.347, "mean_absolute_difference_as_percent_of_the_mean_size": 12.8, "mean_absolute_difference_in_changes_between_members_as_percent_of_their_mean_size": 24.5}, "HSE06-D3 against r²SCAN+rVV10": {"on_each_member's_sign": {"agree": 3, "disagree": 0}, "on_each_pair's_order": {"agree": 3, "disagree": 0}, "mean_difference": 0.0533, "mean_absolute_difference_as_percent_of_the_mean_size": 3.4, "mean_absolute_difference_in_changes_between_members_as_percent_of_their_mean_size": 22.5}, "ωB97M-V against r²SCAN+rVV10": {"on_each_member's_sign": {"agree": 3, "disagree": 0}, "on_each_pair's_order": {"agree": 3, "disagree": 0}, "mean_difference": 0.0233, "mean_absolute_difference_as_percent_of_the_mean_size": 1.8, "mean_absolute_difference_in_changes_between_members_as_percent_of_their_mean_size": 9.8}}}]}